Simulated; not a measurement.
{"material": "Fm-3m K₂SnCl₆(111) on Pnma TaVO₅(010)", "family": "junctions of semiconductors and insulators", "design": {"substrate": "TaVO5", "film": "K2SnCl6", "fit": 1}, "method": "One abrupt interface between two stoichiometric slabs in vacuum, at 0 K, with the film strained to the substrate. Indices are on the axes of each space group's standard setting. Each crystal was relaxed beforehand in r²SCAN+rVV10 in VASP. The learned potential PET-MAD ranked its faces and endings, and with D3 chose the arrangement, and but for magnetic metals and some other magnets set the film's thinning and inner displacements and each slab's far face, which DFT holds as they are. r²SCAN+rVV10 in our DFT code (PAW, 480 eV, dipole correction) relaxed up to 6 Å on each side of the interface, and the same atoms of each slab alone, for up to three pairs of endings. The values are those of the pair with the highest work of separation less the cost of its two cuts, which is the potential's less what the bare slabs gain in DFT. Band edges are those of the unstrained bulk crystals in HSE06, plus any spin–orbit shift from r²SCAN in VASP, lined up by the atoms' potentials in each slab's middle, and followed to the interface along any field there.", "check_against_measurements": {"summary": "The valence offsets were compared with published measurements on 103 pairs, whatever face was measured, and the conduction offsets on 40, many of them derived from measured gaps. They were 0.91 and 0.93 eV off (root mean square). Half of the valence offsets were within 0.38 eV, but 19 missed by over 1 eV, and the worst by 3.9 eV. Sorted afterwards, those with a face that is said to be made neutral by a partly filled plane, or with a warning of a field, did no better than predicting no change, and those with a gap of over 6 eV were about 1.2 eV off. The work and the dipole are unchecked. About a fifth of the library was added after this comparison: most of its magnets, ordered alloys and semimetals, every crystal of over 24 atoms, and those with Pr, Nd or a noble gas.", "properties": {"valence offset": {"bar": "missed, with a mean error in a change of 0.92 eV, against a bar of 0.35 and 1.76 for predicting no change", "least_change_taken_as_resolved": "0.95 eV"}, "conduction offset": {"bar": "missed, with a mean error in a change of 0.70 eV, against a bar of 0.35 and 1.42 for predicting no change", "least_change_taken_as_resolved": "0.95 eV"}}}, "known_limit": "Our DFT code often warns that a k-mesh, which is shifted off Γ, lacks the crystal's symmetry. For 107 bulk crystals with that warning, the HSE06 gaps were within 0.1 eV of VASP's. Its effect on the slabs is untested.", "warnings": ["Only those faces of TaVO₅ that have small cells were tried, so it may have one of lower energy.", "Nothing tests how far the two crystals would react in time, or whether this interface could be grown. Other faces, endings or oxygen contents can give very different values."], "caution": "Some of these results are doubtful; see the notes after them.", "substrate": {"formula": "TaVO5", "space_group": "Pnma", "lattice_lengths_A": [11.886, 5.54, 6.951], "face": "(010)", "cells_in_the_ending": 1, "outer_planes_before_relaxing": "O₃, Ta₂V₂O₄ at 1.4 Å, O₆ at 2.8 Å (the cut goes through a plane of O₆, and leaves it partly filled, with O₃)", "on_the_relaxed_bare_face": "each element's outermost atom lies at a depth of 0.0 Å for O, 1.5 Å for V and 1.7 Å for Ta", "hse06_gap_eV": 3.5, "r2scan_rvv10_gap_without_spin_orbit_coupling_eV": 2.52, "spin_orbit_coupling_included": true, "bare_ionisation_energy_eV": 9.64, "bare_electron_affinity_eV": 6.15}, "film": {"formula": "K2SnCl6", "space_group": "Fm-3m", "lattice_lengths_A": [9.881, 9.881, 9.881], "face": "(111)", "cells_in_the_ending": 1, "outer_planes_before_relaxing": "KCl₃, Sn at 1.4 Å, KCl₃ at 2.8 Å", "on_the_relaxed_bare_face": "each element's outermost atom lies at a depth of 0.0 Å for Cl, 0.4 Å for K and 1.4 Å for Sn", "note": "The lattice lengths are the unstrained crystal's, and the bare levels the strained film's.", "hse06_gap_eV": 3.7, "r2scan_rvv10_gap_without_spin_orbit_coupling_eV": 2.86, "spin_orbit_coupling_included": true, "bare_ionisation_energy_eV": 7.8, "bare_electron_affinity_eV": 4.1}, "fit": "2 cells of K₂SnCl₆(111) on 1 of TaVO₅(010), with [10-1] along [001], in 82.6 Å² and 170 atoms; the film is strained by −0.5% and −1.8% in the plane and +0.8% along its normal", "values": {"valence_offset_eV": 0.57, "conduction_offset_eV": 0.77, "work_of_separation_J_per_m2": 0.35, "shortest_distance_across_A": 2.57, "interface_dipole_eV": -1.28, "alignment": "staggered (type II), with the lower conduction edge in TaVO₅ and the higher valence edge in K₂SnCl₆"}, "standard_errors": {}, "definitions": {"valence_offset_eV": "The film's valence edge less the substrate's.", "conduction_offset_eV": "The film's conduction edge less the substrate's.", "work_of_separation_J_per_m2": "The energy to part the interface into two relaxed slabs, with the film still strained.", "shortest_distance_across_A": "The shortest distance between an atom of the substrate and one of the film.", "interface_dipole_eV": "How far joining raises the film's levels against the substrate's, from where a common vacuum level puts them."}, "search": ["the learned potential PET-MAD, with D3's dispersion, relaxed 32 placings, and has a work of separation of 0.36 J/m² for this one", "TaVO₅ ends, before relaxing and in one cell of its face, in O₃, Ta₂V₂O₄ at 1.4 Å, O₆ at 2.8 Å (the cut goes through a plane of O₆, and leaves it partly filled, with O₃)", "K₂SnCl₆ ends, before relaxing and in one cell of its face, in KCl₃, Sn at 1.4 Å, KCl₃ at 2.8 Å"], "other_endings": [], "bonding": "shortest distance across 2.57 Å (Cl–Ta, the film's atom first); contacts within 1.17 times their covalent radii and 0.7 Å of both atoms' shortest: Cl–Ta 1.2 per nm² at 2.57 Å, K–O 4.8 per nm² at 2.57–3.14 Å", "structure": {"cell_A": [[6.951, 0.0, 0.0], [0.0, 11.886, 0.0], [0.0, 0.0, 56.0]], "symbols": "O O O Ta Ta V V O O O O O O O O O O Ta Ta V V O O O O O O O O O O Ta Ta V V O O O O O O O O O O Ta Ta V V O O O O O O O O O O Ta Ta V V O O O O O O O O O O Ta Ta V V O O O O O O O O O O Ta Ta V V O O O O O O O K Cl Cl Cl Sn Cl Cl Cl K K Cl Cl Cl Sn Cl Cl Cl K K Cl Cl Cl Sn Cl Cl Cl K K Cl Cl Cl Sn Cl Cl Cl K K Cl Cl Cl Sn Cl Cl Cl K K Cl Cl Cl Sn Cl Cl Cl K K Cl Cl Cl Sn Cl Cl Cl K K Cl Cl Cl Sn Cl Cl Cl K", "substrate_atoms": 98, "positions_from_the_learned_potential_A": [[5.65, 4.47, 7.64], [4.53, 10.28, 7.57], [3.22, 6.56, 7.24], [1.22, 0.95, 9.16], [2.49, 6.73, 8.79], [6.74, 4.22, 8.73], [3.51, 10.29, 8.76], [0.46, 2.47, 8.41], [2.83, 8.71, 8.96], [1.06, 5.39, 8.56], [2.18, 11.52, 8.27], [2.55, 1.63, 10.22], [0.97, 7.41, 10.24], [6.91, 0.14, 10.19], [3.63, 5.9, 10.07], [4.41, 10.78, 10.22], [5.96, 4.43, 10.29], [5.76, 11.17, 11.59], [4.68, 5.32, 11.55], [0.19, 7.84, 11.6], [3.41, 1.96, 11.74], [6.76, 9.56, 11.49], [3.6, 3.61, 11.75], [5.64, 6.99, 11.65], [4.86, 1.13, 11.75], [5.87, 4.49, 12.95], [4.56, 10.44, 12.95], [3.48, 5.94, 12.96], [0.0, 0.0, 12.96], [1.08, 7.39, 12.97], [2.4, 1.45, 12.97], [1.1, 0.69, 14.34], [2.38, 6.64, 14.34], [6.76, 4.11, 14.34], [3.67, 10.05, 14.34], [0.18, 2.42, 14.34], [3.3, 8.37, 14.34], [1.27, 4.99, 14.34], [2.21, 10.93, 14.34], [2.4, 1.45, 15.72], [1.08, 7.39, 15.72], [0.0, 0.0, 15.73], [3.48, 5.94, 15.73], [4.56, 10.44, 15.74], [5.87, 4.49, 15.74], [5.85, 11.19, 17.11], [4.57, 5.25, 17.11], [0.19, 7.78, 17.11], [3.28, 1.84, 17.11], [6.77, 9.46, 17.11], [3.65, 3.52, 17.11], [5.68, 6.9, 17.11], [4.74, 0.95, 17.11], [5.87, 4.49, 18.49], [4.56, 10.44, 18.49], [3.48, 5.94, 18.5], [0.0, 0.0, 18.5], [1.08, 7.39, 18.51], [2.4, 1.45, 18.51], [1.1, 0.69, 19.88], [2.38, 6.64, 19.88], [6.76, 4.11, 19.88], [3.67, 10.05, 19.88], [0.18, 2.42, 19.88], [3.3, 8.37, 19.88], [1.27, 4.99, 19.88], [2.21, 10.93, 19.88], [2.52, 1.43, 21.19], [1.11, 7.47, 21.32], [0.1, 0.12, 21.4], [3.39, 5.96, 21.35], [4.6, 10.58, 21.2], [5.8, 4.49, 21.2], [5.78, 11.24, 22.63], [4.6, 5.22, 22.69], [0.08, 7.84, 22.59], [3.32, 1.9, 22.57], [6.66, 9.53, 22.57], [3.46, 3.58, 22.58], [5.64, 6.89, 22.44], [4.85, 1.16, 22.63], [5.83, 4.18, 23.81], [4.37, 10.69, 23.84], [3.85, 5.94, 24.26], [6.89, 11.75, 24.24], [0.74, 7.52, 24.12], [2.34, 1.39, 23.95], [1.17, 0.73, 25.27], [2.28, 6.73, 25.06], [0.03, 4.13, 25.13], [3.7, 10.13, 25.34], [0.45, 2.41, 25.64], [3.05, 8.55, 25.08], [1.41, 4.96, 24.57], [2.52, 11.38, 25.88], [2.04, 6.52, 26.77], [4.88, 10.11, 26.41], [6.38, 4.93, 26.37], [0.58, 9.77, 48.45], [5.79, 0.86, 48.74], [4.07, 9.78, 48.76], [2.31, 0.83, 48.74], [0.58, 1.85, 47.37], [5.77, 8.77, 45.91], [0.57, 11.79, 45.9], [2.36, 8.79, 45.92], [4.06, 11.77, 45.85], [0.58, 1.86, 43.03], [2.34, 10.79, 43.0], [4.06, 1.87, 43.0], [5.77, 10.78, 43.0], [4.06, 11.77, 41.59], [5.78, 0.88, 40.17], [4.05, 9.79, 40.17], [2.34, 0.88, 40.17], [0.58, 9.8, 40.14], [4.06, 11.77, 37.28], [5.81, 8.81, 37.25], [0.58, 11.77, 37.24], [2.3, 8.8, 37.25], [0.58, 9.79, 35.83], [2.3, 10.78, 34.42], [0.58, 7.81, 34.42], [5.82, 10.78, 34.42], [0.58, 1.87, 34.39], [0.7, 9.62, 31.62], [6.04, 0.43, 31.03], [3.99, 9.68, 31.75], [2.4, 0.77, 30.79], [0.53, 1.89, 29.71], [5.99, 8.92, 29.05], [0.44, 0.13, 27.75], [2.47, 9.05, 28.78], [4.21, 11.64, 28.47], [4.05, 3.83, 48.45], [2.31, 6.81, 48.74], [0.6, 3.84, 48.76], [5.79, 6.78, 48.74], [4.06, 7.8, 47.37], [2.29, 2.83, 45.91], [4.04, 5.84, 45.9], [5.83, 2.85, 45.92], [0.58, 5.82, 45.85], [4.06, 7.81, 43.03], [5.81, 4.85, 43.0], [0.58, 7.81, 43.0], [2.3, 4.84, 43.0], [0.58, 5.83, 41.59], [2.3, 6.82, 40.17], [0.58, 3.85, 40.17], [5.82, 6.82, 40.17], [4.06, 3.86, 40.14], [0.58, 5.83, 37.28], [2.34, 2.87, 37.25], [4.06, 5.83, 37.24], [5.77, 2.86, 37.25], [4.06, 3.85, 35.83], [5.78, 4.84, 34.42], [4.05, 1.87, 34.42], [2.34, 4.84, 34.42], [4.06, 7.82, 34.39], [3.97, 3.93, 31.38], [2.25, 6.77, 31.38], [0.5, 3.57, 31.49], [5.67, 6.76, 31.69], [4.1, 7.84, 30.13], [2.07, 3.18, 28.4], [4.26, 5.91, 28.74], [5.51, 2.81, 28.69], [0.46, 5.99, 28.7]], "relaxed_positions_A": [[5.65, 4.47, 7.64], [4.53, 10.28, 7.57], [3.22, 6.56, 7.24], [1.22, 0.95, 9.16], [2.49, 6.73, 8.79], [6.74, 4.22, 8.73], [3.51, 10.29, 8.76], [0.46, 2.47, 8.41], [2.83, 8.71, 8.96], [1.06, 5.39, 8.56], [2.18, 11.52, 8.27], [2.55, 1.63, 10.22], [0.97, 7.41, 10.24], [6.91, 0.14, 10.19], [3.63, 5.9, 10.07], [4.41, 10.78, 10.22], [5.96, 4.43, 10.29], [5.76, 11.17, 11.59], [4.68, 5.32, 11.55], [0.19, 7.84, 11.6], [3.41, 1.96, 11.74], [6.76, 9.56, 11.49], [3.6, 3.61, 11.75], [5.64, 6.99, 11.65], [4.86, 1.13, 11.75], [5.87, 4.49, 12.95], [4.56, 10.44, 12.95], [3.48, 5.94, 12.96], [0.0, 0.0, 12.96], [1.08, 7.39, 12.97], [2.4, 1.45, 12.97], [1.1, 0.69, 14.34], [2.38, 6.64, 14.34], [6.76, 4.11, 14.34], [3.67, 10.05, 14.34], [0.18, 2.42, 14.34], [3.3, 8.37, 14.34], [1.27, 4.99, 14.34], [2.21, 10.93, 14.34], [2.4, 1.45, 15.72], [1.08, 7.39, 15.72], [0.0, 0.0, 15.73], [3.48, 5.94, 15.73], [4.56, 10.44, 15.74], [5.87, 4.49, 15.74], [5.85, 11.19, 17.11], [4.57, 5.25, 17.11], [0.19, 7.78, 17.11], [3.28, 1.84, 17.11], [6.77, 9.46, 17.11], [3.65, 3.52, 17.11], [5.68, 6.9, 17.11], [4.74, 0.95, 17.11], [5.87, 4.49, 18.49], [4.56, 10.44, 18.49], [3.48, 5.94, 18.5], [0.0, 0.0, 18.5], [1.08, 7.39, 18.51], [2.4, 1.45, 18.51], [1.1, 0.69, 19.88], [2.38, 6.64, 19.88], [6.76, 4.11, 19.88], [3.67, 10.05, 19.88], [0.18, 2.42, 19.88], [3.3, 8.37, 19.88], [1.27, 4.99, 19.88], [2.21, 10.93, 19.88], [2.5, 1.45, 21.19], [1.12, 7.47, 21.31], [0.1, 0.11, 21.38], [3.38, 5.96, 21.33], [4.59, 10.56, 21.21], [5.8, 4.48, 21.2], [5.78, 11.26, 22.63], [4.59, 5.23, 22.69], [0.08, 7.85, 22.57], [3.3, 1.89, 22.59], [6.65, 9.53, 22.55], [3.47, 3.58, 22.61], [5.64, 6.89, 22.43], [4.84, 1.15, 22.61], [5.83, 4.2, 23.8], [4.38, 10.68, 23.84], [3.85, 5.97, 24.24], [6.89, 11.75, 24.23], [0.74, 7.53, 24.1], [2.36, 1.38, 23.96], [1.15, 0.72, 25.29], [2.27, 6.73, 25.06], [0.03, 4.13, 25.11], [3.7, 10.13, 25.34], [0.45, 2.42, 25.59], [3.04, 8.55, 25.07], [1.42, 4.97, 24.55], [2.52, 11.38, 25.86], [2.04, 6.51, 26.76], [4.88, 10.1, 26.4], [6.4, 4.92, 26.36], [0.6, 9.78, 48.45], [5.81, 0.87, 48.74], [4.1, 9.79, 48.75], [2.34, 0.84, 48.74], [0.61, 1.86, 47.37], [5.79, 8.78, 45.91], [0.59, 11.8, 45.9], [2.38, 8.8, 45.92], [4.08, 11.78, 45.85], [0.61, 1.87, 43.03], [2.36, 10.8, 43.0], [4.09, 1.88, 43.0], [5.8, 10.79, 43.0], [4.08, 11.78, 41.58], [5.8, 0.89, 40.17], [4.08, 9.8, 40.17], [2.37, 0.89, 40.17], [0.61, 9.81, 40.14], [4.08, 11.78, 37.28], [5.84, 8.82, 37.25], [0.61, 11.78, 37.24], [2.33, 8.81, 37.24], [0.61, 9.8, 35.83], [2.33, 10.79, 34.42], [0.6, 7.82, 34.42], [5.84, 10.79, 34.42], [0.61, 1.88, 34.39], [0.7, 9.6, 31.67], [6.05, 0.42, 31.0], [3.99, 9.7, 31.74], [2.39, 0.76, 30.77], [0.52, 1.92, 29.73], [6.0, 8.93, 29.04], [0.42, 0.13, 27.68], [2.47, 9.03, 28.77], [4.22, 11.62, 28.5], [4.08, 3.84, 48.45], [2.34, 6.82, 48.74], [0.62, 3.85, 48.75], [5.81, 6.79, 48.74], [4.08, 7.81, 47.37], [2.32, 2.84, 45.91], [4.07, 5.85, 45.9], [5.86, 2.86, 45.92], [0.61, 5.83, 45.85], [4.08, 7.82, 43.03], [5.84, 4.86, 43.0], [0.61, 7.82, 43.0], [2.33, 4.85, 43.0], [0.61, 5.84, 41.58], [2.33, 6.83, 40.17], [0.6, 3.86, 40.17], [5.84, 6.83, 40.17], [4.08, 3.86, 40.14], [0.61, 5.84, 37.28], [2.36, 2.88, 37.25], [4.09, 5.84, 37.24], [5.8, 2.87, 37.24], [4.08, 3.86, 35.83], [5.8, 4.85, 34.42], [4.08, 1.88, 34.42], [2.37, 4.85, 34.42], [4.08, 7.83, 34.39], [3.98, 3.97, 31.43], [2.26, 6.77, 31.38], [0.5, 3.59, 31.49], [5.69, 6.77, 31.68], [4.1, 7.86, 30.14], [2.06, 3.15, 28.37], [4.27, 5.92, 28.74], [5.51, 2.81, 28.69], [0.47, 6.01, 28.74]], "largest_force_eV_per_A": 0.012}, "notes_on_the_results": {"warnings": ["TaVO₅'s bare levels, and so the dipole, are those of its partly filled plane, and may be far from a real surface's. So may the line-up, where the crystals hardly bond.", "The joined cell has rearranged, moving an atom of O in TaVO₅ by 1.5 Å, and another search could end elsewhere.", "Alone, the slab of TaVO₅ has rearranged, moving an atom of O by 1.3 Å, much as in the joined cell. Its bare levels are that slab's, and the work is measured against it."]}, "run_times": ["structure search with the learned potential PET-MAD and D3 (170 atoms): 657 s on 16 vCPUs (AMD EPYC).", "r²SCAN+rVV10 potentials and edges of a bulk crystal in our DFT code, 2 runs (9 to 28 atoms): 5 to 12 s each on 16 vCPUs (AMD EPYC, Intel Xeon).", "HSE06 band edges of a bulk crystal in our DFT code (28 atoms): 8 s on 60 vCPUs (AMD EPYC).", "HSE06 band edges of a bulk crystal in our DFT code (9 atoms): 8 s on 16 vCPUs (AMD EPYC).", "r²SCAN+rVV10 relaxation of a slab in our DFT code, 3 runs (72 to 170 atoms): 45 to 444 s each on 16 vCPUs (AMD EPYC, Intel Xeon).", "r²SCAN+rVV10 single point of a slab in our DFT code, 3 runs (72 to 170 atoms): 28 to 262 s each on 16 vCPUs (AMD EPYC)."]}